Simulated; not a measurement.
{"material": "I4/mmm MoSi₂(001) on Pnma LaBO₃(101)", "family": "metals on semiconductors and insulators", "design": {"substrate": "LaBO3", "film": "MoSi2", "fit": 1}, "method": "One abrupt interface between two stoichiometric slabs in vacuum, at 0 K, with the film strained to the substrate. Indices are on the axes of each space group's standard setting. Each crystal was relaxed beforehand in r²SCAN+rVV10 in VASP. The learned potential PET-MAD ranked its faces and endings, and with D3 chose the arrangement, and but for magnetic metals and some other magnets set the film's thinning and inner displacements and each slab's far face, which DFT holds as they are. r²SCAN+rVV10 in our DFT code (PAW, 480 eV, dipole correction) relaxed up to 6 Å on each side of the interface, and the same atoms of each slab alone, for up to three pairs of endings. The values are those of the pair with the highest work of separation less the cost of its two cuts, which is the potential's less what the bare slabs gain in DFT. Band edges are those of the unstrained bulk crystals in HSE06, plus any spin–orbit shift from r²SCAN in VASP, lined up by the atoms' potentials in each slab's middle, and followed to the interface along any field there.", "check_against_measurements": {"summary": "The barriers were compared with published measurements on 249 pairs, whatever face was measured and with a pair's two barriers related by its measured gap, and were 0.45 eV off for electrons and 0.53 for holes (root mean square), with the largest misses on wide gaps. Their differences between two substrates under one metal beat predicting none, though for electrons only narrowly without the gaps of over 5 eV, but those between two metals on one substrate didn't: they were 0.44 eV off against 0.38, though 70% of those measured at 0.2 eV or more had the right sign. The works were compared with those of 62 pairs, mostly from liquid drops on ceramics or glass and then raised by 28% (the median by which the solid metals' calculated surface energies exceed their liquids' measured surface tensions), and were 0.76 J/m² too high on average, most of all on nitrides, SiC and diamond, and their differences were worse than predicting none (1.04 against 0.54 J/m²). The dipole is unchecked. Where two metals' barriers were calculated to differ by 0.65 eV or more, the measured difference was typically a third of that, so a ranking of metals is the calculation's, and may not hold in real contacts. The 25 electron barriers that were calculated at 0.6 eV or less, with 1.5 eV or more for holes, were 0.5 eV too low on average. About a fifth of the library was added after this comparison: most of its magnets, ordered alloys and semimetals, every crystal of over 24 atoms, and those with Pr, Nd or a noble gas. Eleven electron barriers with those metals, seven of them Cr's, were then 0.77 eV off, or 0.43 without Cr on BN, which was 2.2 eV too low. Three more were stopped unfinished.", "properties": {"electron barrier": {"bar": "missed, with an error in a change of substrate of 0.63 eV, against a bar of 0.40 and 1.31 for predicting no change", "least_change_taken_as_resolved": "0.65 eV"}, "hole barrier": {"bar": "missed, with an error in a change of substrate of 0.80 eV, against a bar of 0.40 and 1.71 for predicting no change", "least_change_taken_as_resolved": "0.8 eV"}}, "failed": {"a barrier's change between two metals on one substrate": "an error of 0.44 eV, against a bar of 0.40 and 0.38 for predicting no change", "work of separation": "an error in a change of 1.04 J/m², against a bar of 0.45 and 0.54 for predicting no change"}}, "known_limit": "Against measurements of liquid metals on crystals with a gap, this method's works of separation did worse than predicting no change. They are those of ideal, clean faces, and can be many times the measured ones, above all on diamond, SiC and nitrides.", "warnings": ["Nothing tests how far the two crystals would react in time, or whether this interface could be grown. Other faces, endings or oxygen contents can give very different values."], "substrate": {"formula": "LaBO3", "space_group": "Pnma", "lattice_lengths_A": [5.806, 5.108, 8.235], "face": "(101)", "cells_in_the_ending": 1, "outer_planes_before_relaxing": "O₂, LaB at 0.4 Å, LaO₂ at 0.9 Å, BO at 1.2 Å", "on_the_relaxed_bare_face": "each element's outermost atom lies at a depth of 0.0 Å for O, 0.3 Å for B and 0.5 Å for La", "hse06_gap_eV": 6.73, "r2scan_rvv10_gap_without_spin_orbit_coupling_eV": 5.33, "spin_orbit_coupling_included": true, "bare_ionisation_energy_eV": 6.79, "bare_electron_affinity_eV": 0.05}, "film": {"formula": "MoSi2", "space_group": "I4/mmm", "lattice_lengths_A": [3.198, 3.198, 7.817], "face": "(001)", "cells_in_the_ending": 1, "outer_planes_before_relaxing": "Si, Mo at 1.3 Å, Si at 2.6 Å", "on_the_relaxed_bare_face": "each element's outermost atom lies at a depth of 0.0 Å for Si and 1.2 Å for Mo", "note": "The lattice lengths are the unstrained crystal's, and the bare levels the strained film's.", "bare_work_function_eV": 4.6}, "fit": "10 cells of MoSi₂(001) on 2 of LaBO₃(101), with [3-10] along [10-1], in 102.9 Å² and 250 atoms; the film is strained by +1.0% and −0.4% in the plane and +0.2% along its normal", "values": {"electron_barrier_eV": 2.66, "hole_barrier_eV": 4.07, "work_of_separation_J_per_m2": 0.79, "shortest_distance_across_A": 1.74, "interface_dipole_eV": 1.89}, "standard_errors": {}, "definitions": {"electron_barrier_eV": "The substrate's conduction edge less the Fermi level.", "hole_barrier_eV": "The Fermi level less the substrate's valence edge.", "work_of_separation_J_per_m2": "The energy to part the interface into two relaxed slabs, with the film still strained.", "shortest_distance_across_A": "The shortest distance between an atom of the substrate and one of the film.", "interface_dipole_eV": "How far joining raises the film's levels against the substrate's, from where a common vacuum level puts them."}, "search": ["the learned potential PET-MAD, with D3's dispersion, relaxed 32 placings, and has a work of separation of 0.85 J/m² for this one", "LaBO₃ ends, before relaxing and in one cell of its face, in O₂, LaB at 0.4 Å, LaO₂ at 0.9 Å, BO at 1.2 Å", "MoSi₂ ends, before relaxing and in one cell of its face, in Si, Mo at 1.3 Å, Si at 2.6 Å"], "other_endings": [], "bonding": "shortest distance across 1.74 Å (Si–O, the film's atom first); contacts within 1.17 times their covalent radii and 0.7 Å of both atoms' shortest: Si–O 2.9 per nm² at 1.74–1.80 Å, Si–La 4.9 per nm² at 2.93–3.59 Å", "structure": {"cell_A": [[0.0, 10.076, 0.0], [-10.217, 0.0, 0.0], [0.0, 0.0, 44.8]], "symbols": "O O La B O O La O B O O B O La O O B La O O O O La B O O La O B O O B O La O O B La O O O O La B O O La O B O O B O La O O B La O O O O La B O O La O B O O B O La O O B La O O O O La B O O La O B O O B O La O O B La O O O O La B O O La O B O O B O La O O B La O O O O La B O O La O B O O B O La O O B La O O O O La B O O La O B O O B O La O O B La O O Si Mo Si Si Mo Si Si Mo Si Si Mo Si Si Mo Si Si Mo Si Si Mo Si Si Mo Si Si Mo Si Si Mo Si Si Mo Si Si Mo Si Si Mo Si Si Mo Si Si Mo Si Si Mo Si Si Mo Si Si Mo Si Si Mo Si Si Mo Si Si Mo Si Si Mo Si Si Mo Si Si Mo Si Si Mo Si Si Mo Si Si Mo Si Si Mo Si Si Mo Si Si Mo Si", "substrate_atoms": 160, "positions_from_the_learned_potential_A": [[-0.06, 9.9, 7.21], [-2.5, 9.91, 7.22], [-3.83, 1.94, 7.68], [-1.28, 0.33, 7.56], [-5.01, 4.09, 8.02], [-2.66, 4.07, 8.05], [-3.83, 8.26, 8.33], [-1.27, 1.51, 8.31], [-3.83, 4.73, 8.28], [-1.28, 7.54, 8.89], [-3.83, 5.94, 8.95], [-1.28, 8.57, 9.79], [-3.83, 1.77, 9.97], [-1.28, 5.21, 9.71], [-0.09, 9.14, 10.2], [-2.46, 9.14, 10.2], [-3.83, 2.99, 10.64], [-1.28, 1.37, 10.73], [-5.02, 3.54, 11.04], [-2.64, 3.53, 11.05], [-0.09, 6.49, 11.87], [-2.46, 6.49, 11.87], [-3.83, 8.62, 12.22], [-1.28, 7.04, 12.29], [-5.02, 0.85, 12.71], [-2.64, 0.85, 12.71], [-3.83, 4.75, 13.01], [-1.28, 8.2, 13.01], [-3.83, 1.44, 13.09], [-1.28, 4.14, 13.7], [-3.83, 2.51, 13.95], [-1.28, 5.21, 14.56], [-3.83, 8.52, 14.64], [-1.28, 1.9, 14.64], [-0.09, 5.8, 14.94], [-2.46, 5.8, 14.94], [-3.83, 9.69, 15.36], [-1.28, 8.07, 15.45], [-5.02, 0.17, 15.78], [-2.64, 0.17, 15.78], [-0.09, 3.14, 16.62], [-2.46, 3.14, 16.62], [-3.83, 5.31, 16.95], [-1.28, 3.69, 17.04], [-5.02, 7.59, 17.45], [-2.64, 7.59, 17.45], [-3.83, 1.41, 17.75], [-1.28, 4.86, 17.76], [-3.83, 8.17, 17.84], [-1.28, 0.8, 18.45], [-3.83, 9.24, 18.69], [-1.28, 1.87, 19.31], [-3.83, 5.18, 19.38], [-1.28, 8.63, 19.39], [-0.09, 2.45, 19.69], [-2.46, 2.45, 19.69], [-3.83, 6.34, 20.12], [-1.28, 4.74, 20.17], [-5.01, 6.91, 20.52], [-2.64, 6.86, 20.58], [-0.07, 9.89, 21.3], [-2.44, 9.91, 21.37], [-3.83, 1.95, 21.66], [-1.24, 0.36, 21.78], [-4.97, 4.32, 22.14], [-2.62, 4.2, 22.32], [-3.83, 8.17, 22.57], [-1.19, 1.52, 22.52], [-3.8, 4.82, 22.64], [-1.24, 7.42, 23.29], [-3.79, 5.83, 23.57], [-1.25, 8.61, 24.0], [-3.77, 1.63, 24.08], [-1.32, 5.31, 24.11], [-0.09, 9.3, 24.22], [-2.44, 9.21, 24.3], [-4.04, 2.73, 24.84], [-1.32, 1.15, 24.91], [-5.26, 3.28, 24.87], [-2.99, 3.17, 25.67], [-5.17, 9.9, 7.21], [-7.61, 9.91, 7.22], [-8.94, 1.94, 7.68], [-6.39, 0.33, 7.56], [-10.12, 4.09, 8.02], [-7.77, 4.07, 8.05], [-8.94, 8.26, 8.33], [-6.38, 1.51, 8.31], [-8.94, 4.73, 8.28], [-6.38, 7.54, 8.89], [-8.94, 5.94, 8.95], [-6.38, 8.57, 9.79], [-8.94, 1.77, 9.97], [-6.39, 5.21, 9.71], [-5.2, 9.14, 10.2], [-7.57, 9.14, 10.2], [-8.94, 2.99, 10.64], [-6.38, 1.37, 10.73], [-10.12, 3.54, 11.04], [-7.75, 3.53, 11.05], [-5.2, 6.49, 11.87], [-7.57, 6.49, 11.87], [-8.94, 8.62, 12.22], [-6.39, 7.04, 12.29], [-10.13, 0.85, 12.71], [-7.75, 0.85, 12.71], [-8.94, 4.75, 13.01], [-6.39, 8.2, 13.01], [-8.94, 1.44, 13.09], [-6.39, 4.14, 13.7], [-8.94, 2.51, 13.95], [-6.39, 5.21, 14.56], [-8.94, 8.52, 14.64], [-6.39, 1.9, 14.64], [-5.2, 5.8, 14.94], [-7.57, 5.8, 14.94], [-8.94, 9.69, 15.36], [-6.39, 8.07, 15.45], [-10.13, 0.17, 15.78], [-7.75, 0.17, 15.78], [-5.2, 3.14, 16.62], [-7.57, 3.14, 16.62], [-8.94, 5.31, 16.95], [-6.39, 3.69, 17.04], [-10.13, 7.59, 17.45], [-7.75, 7.59, 17.45], [-8.94, 1.41, 17.75], [-6.39, 4.86, 17.76], [-8.94, 8.17, 17.84], [-6.39, 0.8, 18.45], [-8.94, 9.24, 18.69], [-6.39, 1.87, 19.31], [-8.94, 5.18, 19.38], [-6.39, 8.63, 19.39], [-5.2, 2.45, 19.69], [-7.57, 2.45, 19.69], [-8.95, 6.34, 20.1], [-6.39, 4.77, 20.15], [-10.14, 6.88, 20.53], [-7.77, 6.91, 20.51], [-5.21, 9.88, 21.36], [-7.58, 9.89, 21.29], [-8.92, 2.0, 21.71], [-6.41, 0.36, 21.73], [-10.16, 4.24, 22.26], [-7.78, 4.33, 22.19], [-8.96, 8.14, 22.51], [-6.43, 1.54, 22.44], [-8.98, 4.83, 22.65], [-6.41, 7.38, 23.17], [-9.02, 5.84, 23.57], [-6.41, 8.51, 23.95], [-8.63, 2.48, 24.4], [-6.34, 5.21, 24.03], [-5.24, 9.09, 24.33], [-7.59, 9.18, 24.19], [-8.89, 3.45, 25.28], [-6.41, 1.06, 24.8], [-0.02, 3.7, 25.68], [-7.9, 4.33, 25.76], [-7.5, 4.89, 37.59], [-9.55, 5.9, 36.35], [-7.5, 4.89, 35.09], [-5.46, 3.88, 33.79], [-7.5, 4.89, 32.52], [-9.55, 5.9, 31.23], [-7.51, 4.89, 29.96], [-9.56, 5.89, 28.69], [-7.62, 4.77, 27.42], [-4.44, 5.9, 37.59], [-6.48, 6.91, 36.35], [-4.44, 5.9, 35.09], [-2.4, 4.89, 33.79], [-4.44, 5.9, 32.52], [-6.48, 6.9, 31.22], [-4.44, 5.9, 29.91], [-6.49, 6.87, 28.62], [-4.4, 5.88, 27.35], [-1.37, 6.9, 37.59], [-3.42, 7.91, 36.35], [-1.37, 6.91, 35.09], [-9.55, 5.9, 33.79], [-1.37, 6.91, 32.52], [-3.41, 7.91, 31.23], [-1.37, 6.92, 29.9], [-3.43, 7.9, 28.67], [-1.38, 6.92, 27.25], [-6.48, 1.87, 37.59], [-8.53, 2.88, 36.35], [-6.48, 1.87, 35.09], [-4.44, 0.86, 33.79], [-6.48, 1.87, 32.52], [-8.54, 2.87, 31.26], [-6.47, 1.86, 29.98], [-8.56, 2.85, 28.77], [-6.54, 1.97, 27.56], [-3.42, 2.87, 37.59], [-5.46, 3.88, 36.35], [-3.42, 2.88, 35.09], [-1.37, 1.87, 33.79], [-3.42, 2.88, 32.52], [-5.45, 3.9, 31.23], [-3.4, 2.89, 29.94], [-5.44, 3.91, 28.69], [-3.29, 3.01, 27.39], [-0.35, 3.88, 37.59], [-2.4, 4.89, 36.35], [-0.35, 3.88, 35.09], [-8.53, 2.88, 33.79], [-0.35, 3.89, 32.52], [-2.4, 4.91, 31.23], [-0.37, 3.89, 29.98], [-2.36, 4.93, 28.68], [-0.3, 3.86, 27.43], [-5.46, 8.92, 37.59], [-7.5, 9.93, 36.35], [-5.46, 8.92, 35.09], [-3.42, 7.92, 33.79], [-5.46, 8.92, 32.52], [-7.51, 9.92, 31.23], [-5.45, 8.92, 29.94], [-7.5, 9.92, 28.67], [-5.45, 8.92, 27.46], [-2.39, 9.93, 37.59], [-4.44, 0.86, 36.35], [-2.4, 9.93, 35.09], [-0.35, 8.92, 33.79], [-2.39, 9.93, 32.52], [-4.43, 0.87, 31.23], [-2.39, 9.93, 29.94], [-4.43, 0.9, 28.64], [-2.43, 9.89, 27.45], [-9.55, 0.86, 37.59], [-1.38, 1.87, 36.35], [-9.55, 0.86, 35.09], [-7.5, 9.93, 33.79], [-9.55, 0.86, 32.52], [-1.37, 1.87, 31.23], [-9.55, 0.83, 29.94], [-1.36, 1.87, 28.68], [-9.5, 0.85, 27.4], [-8.52, 7.91, 37.59], [-0.35, 8.92, 36.35], [-8.53, 7.91, 35.09], [-6.48, 6.91, 33.79], [-8.52, 7.92, 32.52], [-0.35, 8.91, 31.23], [-8.52, 7.91, 29.93], [-0.35, 8.91, 28.66], [-8.55, 7.9, 27.43]], "relaxed_positions_A": [[-0.06, 9.9, 7.21], [-2.5, 9.91, 7.22], [-3.83, 1.94, 7.68], [-1.28, 0.33, 7.56], [-5.01, 4.09, 8.02], [-2.66, 4.07, 8.05], [-3.83, 8.26, 8.33], [-1.27, 1.51, 8.31], [-3.83, 4.73, 8.28], [-1.28, 7.54, 8.89], [-3.83, 5.94, 8.95], [-1.28, 8.57, 9.79], [-3.83, 1.77, 9.97], [-1.28, 5.21, 9.71], [-0.09, 9.14, 10.2], [-2.46, 9.14, 10.2], [-3.83, 2.99, 10.64], [-1.28, 1.37, 10.73], [-5.02, 3.54, 11.04], [-2.64, 3.53, 11.05], [-0.09, 6.49, 11.87], [-2.46, 6.49, 11.87], [-3.83, 8.62, 12.22], [-1.28, 7.04, 12.29], [-5.02, 0.85, 12.71], [-2.64, 0.85, 12.71], [-3.83, 4.75, 13.01], [-1.28, 8.2, 13.01], [-3.83, 1.44, 13.09], [-1.28, 4.14, 13.7], [-3.83, 2.51, 13.95], [-1.28, 5.21, 14.56], [-3.83, 8.52, 14.64], [-1.28, 1.9, 14.64], [-0.09, 5.8, 14.94], [-2.46, 5.8, 14.94], [-3.83, 9.69, 15.36], [-1.28, 8.07, 15.45], [-5.02, 0.17, 15.78], [-2.64, 0.17, 15.78], [-0.09, 3.14, 16.62], [-2.46, 3.14, 16.62], [-3.83, 5.31, 16.95], [-1.28, 3.69, 17.04], [-5.02, 7.59, 17.45], [-2.64, 7.59, 17.45], [-3.83, 1.41, 17.75], [-1.28, 4.86, 17.76], [-3.83, 8.17, 17.84], [-1.28, 0.8, 18.45], [-3.83, 9.24, 18.69], [-1.28, 1.87, 19.31], [-3.83, 5.18, 19.38], [-1.28, 8.63, 19.39], [-0.09, 2.45, 19.69], [-2.46, 2.45, 19.69], [-3.83, 6.34, 20.12], [-1.28, 4.73, 20.19], [-5.01, 6.9, 20.51], [-2.64, 6.87, 20.56], [-0.07, 9.87, 21.31], [-2.44, 9.9, 21.36], [-3.83, 1.94, 21.67], [-1.23, 0.35, 21.77], [-4.98, 4.3, 22.15], [-2.61, 4.19, 22.32], [-3.83, 8.16, 22.57], [-1.18, 1.51, 22.52], [-3.8, 4.8, 22.64], [-1.24, 7.4, 23.27], [-3.8, 5.82, 23.56], [-1.26, 8.6, 23.98], [-3.75, 1.66, 24.07], [-1.33, 5.31, 24.16], [-0.1, 9.28, 24.2], [-2.45, 9.19, 24.25], [-4.04, 2.71, 24.87], [-1.31, 1.13, 24.93], [-5.27, 3.27, 24.89], [-3.02, 3.11, 25.76], [-5.17, 9.9, 7.21], [-7.61, 9.91, 7.22], [-8.94, 1.94, 7.68], [-6.39, 0.33, 7.56], [-10.12, 4.09, 8.02], [-7.77, 4.07, 8.05], [-8.94, 8.26, 8.33], [-6.38, 1.51, 8.31], [-8.94, 4.73, 8.28], [-6.38, 7.54, 8.89], [-8.94, 5.94, 8.95], [-6.38, 8.57, 9.79], [-8.94, 1.77, 9.97], [-6.39, 5.21, 9.71], [-5.2, 9.14, 10.2], [-7.57, 9.14, 10.2], [-8.94, 2.99, 10.64], [-6.38, 1.37, 10.73], [-10.12, 3.54, 11.04], [-7.75, 3.53, 11.05], [-5.2, 6.49, 11.87], [-7.57, 6.49, 11.87], [-8.94, 8.62, 12.22], [-6.39, 7.04, 12.29], [-10.13, 0.85, 12.71], [-7.75, 0.85, 12.71], [-8.94, 4.75, 13.01], [-6.39, 8.2, 13.01], [-8.94, 1.44, 13.09], [-6.39, 4.14, 13.7], [-8.94, 2.51, 13.95], [-6.39, 5.21, 14.56], [-8.94, 8.52, 14.64], [-6.39, 1.9, 14.64], [-5.2, 5.8, 14.94], [-7.57, 5.8, 14.94], [-8.94, 9.69, 15.36], [-6.39, 8.07, 15.45], [-10.13, 0.17, 15.78], [-7.75, 0.17, 15.78], [-5.2, 3.14, 16.62], [-7.57, 3.14, 16.62], [-8.94, 5.31, 16.95], [-6.39, 3.69, 17.04], [-10.13, 7.59, 17.45], [-7.75, 7.59, 17.45], [-8.94, 1.41, 17.75], [-6.39, 4.86, 17.76], [-8.94, 8.17, 17.84], [-6.39, 0.8, 18.45], [-8.94, 9.24, 18.69], [-6.39, 1.87, 19.31], [-8.94, 5.18, 19.38], [-6.39, 8.63, 19.39], [-5.2, 2.45, 19.69], [-7.57, 2.45, 19.69], [-8.95, 6.34, 20.1], [-6.39, 4.76, 20.17], [-10.14, 6.87, 20.53], [-7.76, 6.9, 20.51], [-5.2, 9.89, 21.33], [-7.58, 9.86, 21.32], [-8.93, 1.99, 21.73], [-6.4, 0.35, 21.73], [-10.16, 4.23, 22.27], [-7.78, 4.31, 22.19], [-8.96, 8.11, 22.54], [-6.43, 1.53, 22.44], [-8.98, 4.81, 22.66], [-6.4, 7.36, 23.19], [-9.0, 5.81, 23.59], [-6.41, 8.52, 23.93], [-8.65, 2.48, 24.38], [-6.34, 5.19, 24.05], [-5.24, 9.15, 24.22], [-7.6, 9.14, 24.22], [-8.9, 3.43, 25.3], [-6.45, 1.05, 24.82], [-0.03, 3.68, 25.72], [-7.9, 4.29, 25.8], [-7.5, 4.88, 37.63], [-9.55, 5.89, 36.4], [-7.5, 4.88, 35.14], [-5.46, 3.87, 33.84], [-7.5, 4.88, 32.57], [-9.55, 5.89, 31.27], [-7.51, 4.89, 29.99], [-9.55, 5.87, 28.66], [-7.57, 4.75, 27.46], [-4.44, 5.89, 37.63], [-6.48, 6.9, 36.4], [-4.44, 5.89, 35.14], [-2.39, 4.88, 33.84], [-4.44, 5.89, 32.57], [-6.48, 6.89, 31.26], [-4.44, 5.91, 29.93], [-6.5, 6.87, 28.61], [-4.42, 5.91, 27.37], [-1.37, 6.89, 37.63], [-3.42, 7.9, 36.4], [-1.37, 6.89, 35.14], [-9.55, 5.89, 33.84], [-1.37, 6.9, 32.57], [-3.41, 7.9, 31.26], [-1.37, 6.91, 29.92], [-3.42, 7.9, 28.66], [-1.43, 6.86, 27.32], [-6.48, 1.86, 37.63], [-8.52, 2.86, 36.4], [-6.48, 1.86, 35.14], [-4.44, 0.85, 33.84], [-6.48, 1.86, 32.57], [-8.53, 2.87, 31.29], [-6.46, 1.86, 30.01], [-8.53, 2.85, 28.77], [-6.49, 1.92, 27.62], [-3.41, 2.86, 37.63], [-5.46, 3.87, 36.4], [-3.42, 2.86, 35.14], [-1.37, 1.86, 33.84], [-3.41, 2.87, 32.57], [-5.45, 3.89, 31.27], [-3.4, 2.87, 29.99], [-5.44, 3.9, 28.72], [-3.33, 2.94, 27.46], [-0.35, 3.87, 37.63], [-2.39, 4.88, 36.4], [-0.35, 3.87, 35.14], [-8.52, 2.87, 33.84], [-0.35, 3.87, 32.57], [-2.4, 4.89, 31.27], [-0.36, 3.88, 30.01], [-2.37, 4.89, 28.69], [-0.32, 3.83, 27.48], [-5.46, 8.91, 37.63], [-7.5, 9.92, 36.4], [-5.46, 8.91, 35.14], [-3.42, 7.9, 33.84], [-5.46, 8.91, 32.57], [-7.5, 9.92, 31.27], [-5.46, 8.91, 29.95], [-7.51, 9.92, 28.71], [-5.46, 8.94, 27.49], [-2.39, 9.92, 37.63], [-4.44, 0.85, 36.4], [-2.39, 9.92, 35.14], [-0.35, 8.91, 33.84], [-2.39, 9.92, 32.57], [-4.43, 0.85, 31.27], [-2.39, 9.92, 29.95], [-4.43, 0.87, 28.67], [-2.41, 9.91, 27.47], [-9.54, 0.85, 37.63], [-1.37, 1.86, 36.4], [-9.55, 0.85, 35.14], [-7.5, 9.92, 33.84], [-9.54, 0.85, 32.57], [-1.37, 1.86, 31.28], [-9.56, 0.82, 29.97], [-1.36, 1.88, 28.7], [-9.51, 0.86, 27.47], [-8.52, 7.9, 37.63], [-0.35, 8.91, 36.4], [-8.52, 7.9, 35.14], [-6.48, 6.9, 33.84], [-8.52, 7.9, 32.57], [-0.36, 8.9, 31.26], [-8.52, 7.9, 29.95], [-0.36, 8.9, 28.66], [-8.56, 7.89, 27.48]], "largest_force_eV_per_A": 0.044}, "run_times": ["structure search with the learned potential PET-MAD and D3 (250 atoms): 861 s on 16 vCPUs (AMD EPYC).", "r²SCAN+rVV10 potentials and edges of a bulk crystal in our DFT code (20 atoms): 9 s on 16 vCPUs (AMD EPYC).", "HSE06 band edges of a bulk crystal in our DFT code (20 atoms): 14 s on 16 vCPUs (AMD EPYC).", "r²SCAN+rVV10 relaxation of a slab in our DFT code, 3 runs (90 to 250 atoms): 89 to 749 s each on 16 vCPUs (AMD EPYC, Intel Xeon).", "r²SCAN+rVV10 single point of a slab in our DFT code (250 atoms): 606 s on 60 vCPUs (AMD EPYC).", "r²SCAN+rVV10 single point of a slab in our DFT code, 2 runs (90 to 160 atoms): 47 to 176 s each on 16 vCPUs (AMD EPYC, Intel Xeon)."]}